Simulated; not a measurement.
{"film": "amorphous In–W oxide (In:W = 5:1)", "defect": "an oxygen vacancy", "series": "Oxygen vacancies in amorphous In–W oxide (In:W = 5:1), from site to site", "method": "Plane-wave PAW DFT in our DFT code, at the one k-point (¼, ¼, ¼) and at the film's own fixed lattice. r²SCAN found the structures, with the middle of a smooth cutoff at 330 eV in the searches and then at 540 eV. HSE06, DD-PBE0 and HISS are single points at those structures, at 510 eV. DD-PBE0 has 1/ε∞ = 0.258 of exact exchange, by the film's calculated ε∞, and HISS is a double range-separated hybrid. An even number of electrons was relaxed without spin, and then tested for a lower magnetic state in r²SCAN, but in the hybrids' single points only at saddles with a narrow gap, and where W has about a fifth or more of r²SCAN's highest filled level. \"HSE06, relaxed\" is no single point, but has each structure converged again in HSE06. At each charge DFT relaxed starting structures about the site, and for a full shell that stayed there a learned potential proposed more. The lowest form at the site was taken, which needn't be the lowest in the cell. Where hops were searched, it then settled, step by step, into any lower minimum that it reaches with its electrons kept, either over less than 0.2 eV or, if that minimum is no hop away, by a way no higher than its lowest hop. Values are for the settled form unless they say otherwise. No search was made for single electrons on one or two W ions, which r²SCAN may not hold. A vacancy lies at that O site of the perfect film which is left over when all O are matched to those by the least movement, so it can move while trapped electrons stay on some of the same metals. An ionised one often settles at another site, and its main level then includes that move. Annealing, which wasn't done, would let an ionised one find lower sites and the glass close up further about it, and so raise its levels. Where no other start held two electrons, some moved metals or an O by 1 to 3 Å to make room for them, and how fast such a form arises is unknown. A hop moves an O or H by over 1.5 Å to another site, or changes what an H is bonded to. It keeps any trapped electrons at every minimum and saddle on its way, and in r²SCAN has a barrier back of at least 0.15 eV. Its barrier is r²SCAN's highest saddle over the start, with no zero-point energy or correction for images. Where it has several, those within 0.1 eV of that one were tested too, and some lower ones, as where its prefactor is large. Its rate adds the waiting time over any of them that lengthens the wait by a quarter or more in some method. An untested one may still be the slowest. A rate is along that one way, and counts no time in any minimum but the start. A hop's end may fall further. A single hop may be undone, so these aren't the activation energies of diffusion. Climbing-image nudged elastic bands (NEBs) ran towards the likeliest neighbouring minima. A saddle was sought at each hump, and any that converged was relaxed down both sides, until saddles, or NEBs with no hump, joined the two ends, or a few rounds had run. The lowest hops found are given, with each sort of end in turn. Rates are from harmonic transition-state theory with quantum modes and no thermal expansion, times Skodje and Truhlar's tunnelling factor for a parabolic barrier. A prefactor is one saddle's rate divided by exp(−barrier/kT), so it includes the zero-point energy, which the barrier leaves out. Every method's rate has r²SCAN's prefactor, in which any other mode within 15 cm⁻¹ of zero counts as 15. The modes are the whole cell's, at the lower cutoff. Structures and charges are r²SCAN's. A metal counts as bonded to O and to H within 2.65 and 2.45 Å for In and 2.55 and 2.25 Å for W. A bond to O is broken or made if it passes that by 0.15 Å on both sides. Coordinates are in Å from the O, the vacant site, the H or the middle of two H.", "film's_making": "The film is modelled by 6 cubic and periodic cells of 165 atoms, with no surface and no hydrogen of their own. They're fully oxidised (In at +3, W at +6), so no cation dopes them, and they have no carriers. A learned potential cooled each from a melt, at 30 K/ps from 1,900 to 700 K, at no pressure. Its cations began mixed at random, and cells so small can't show whether they would separate. r²SCAN relaxed the cells to zero pressure, though a cube keeps a shear stress, mostly of 1 to 2 GPa, and aged them: it put a vacancy (neutral, and +2) or a proton at each O, or a hydride beside each metal atom, relaxed, undid that and relaxed again, and kept forms that were over 0.04 eV lower with no O–O or metal–metal bond. A wider search can still find lower ones. A sputtered or ALD film isn't made so, and its structure may differ.", "known_errors": "A random sample of defects was repeated, across some tens of amorphous oxides of In or Sn with various other cations. At the same structures, 55 r²SCAN barriers differed in VASP by 0.04 eV (root mean square; 5% of their mean). Against the RPA at the same structures, 227 barriers differed by 14% of their mean in r²SCAN, 8% in HSE06, 7% in DD-PBE0 and 18% in HISS (root mean squares). On average r²SCAN's were 7% lower, and HISS's 7% higher. The following tests are of the same methods in amorphous In–Ga–Zn oxides, and not in this film. At 34 sites r²SCAN's search was repeated with twice the effort and another seed. Of their 50 lowest barriers, 37 stayed within 0.05 eV. The rest moved by a median of 24%, and three several-fold, mostly as the defect began in another form. At the full cutoff and with opposite finite differences, 12 hops' r²SCAN prefactors moved by 0.08 of a decade (root mean square; 20%), but the harmonic approximation itself wasn't tested. Converged again in cells eight times as large, in r²SCAN at the lower cutoff, 61 barriers moved by 0.10 eV (root mean square; 12% of their mean), and most where the defect rearranges the film widely. Nine more had saddles whose filled level lay over r²SCAN's conduction edge or within 0.3 eV of it, and at least four of those ionised. Even with their electrons kept at the defect, the nine fell by 25% on average (17% in HSE06 at those structures), and two by over 75%. ", "lab_check": "Nothing that this method gives for defects in this film has been checked against measurements. Against six measured amorphous oxides with Sn or Mg, HSE06's gaps were on average 31% too narrow, and HISS's and DD-PBE0's 12 and 15% off (root mean squares). What follows is of the same method in oxides of In, Ga and Zn alone. We found no measured barrier or rate that is known to be this defect's, so these values are unchecked. Models of films' anneals and transistors' drift that were built on like calculations have missed their tests against measurements.", "cell": {"atoms": "In50 W10 O105", "side_Å": 13.17, "film's_density_g/cm³": 6.73}, "site": "cell 5, site 77 (InW2), an O that was chosen at random, apart from its cell's others, but its defect then led to a lower form of the cell, in which it needn't be a typical one", "charges": [{"charge": "+2", "start": {"vacant_O_site_in_the_perfect_film,_which_isn't_the_chosen_one": {"its_metals_(and_how_many_O_each_has)": "W at 1.91 Å (5 O), In at 2.12 Å (5 O), In at 2.23 Å (6 O)", "Bader_charge_e": -1.21, "electron's_potential_energy_over_the_mean_at_O_eV": -0.05}}, "search": "19 relaxations at neighbouring places, 37 NEBs and 46 saddles", "hops": [{"hop": "the vacancy moves", "saddles_on_the_way": 2, "film's_change": {"furthest_move": "O by 2.23 Å", "move_over_0.5_Å": "8 O, 1 In and 1 W", "bonds_broken": "3 In–O", "bonds_made": "7 In–O and 2 W–O"}, "saddle": {"its_unstable_mode_moves_most": "O", "moving_O's_metals": "W at 1.71 Å (6 O)", "atoms_within_3.5_Å_of_the_moving_O_xyz": "O 0.00 0.00 0.00; W -1.54 0.07 0.73; O -1.85 1.90 0.46; O -1.38 -1.43 1.81; O 2.39 0.99 0.84; O -2.62 -0.58 -0.65; O 2.47 0.41 -1.91; O 1.43 2.83 -1.05; W 2.82 1.80 -0.70; O -1.38 0.80 3.10", "imaginary_wavenumber_cm⁻¹": 68}, "end": {"metals_about_the_emptied_site": "InW"}, "end_over_the_start_eV": {"r²SCAN": 1.07, "HSE06": 1.43, "DD-PBE0": 1.43, "HISS": 1.67}, "barrier_eV": {"r²SCAN": 1.32, "HSE06": 1.47, "DD-PBE0": 1.47, "HISS": 1.6, "HSE06, relaxed": 1.44}, "barrier's_range_across_methods": {"eV": 0.27, "percent_of_their_mean": 19}, "zero-point_change_eV": -0.04, "rates": {"100 °C": {"prefactor_THz": 14.0, "log10_of_the_rate_per_second": {"r²SCAN": -4.7, "HSE06": -6.7, "DD-PBE0": -6.7, "HISS": -8.4, "HSE06, relaxed": -6.3}, "range_in_decades": 3.7}, "250 °C": {"prefactor_THz": 12.0, "log10_of_the_rate_per_second": {"r²SCAN": 0.3, "HSE06": -1.1, "DD-PBE0": -1.1, "HISS": -2.3, "HSE06, relaxed": -0.8}, "range_in_decades": 2.6}, "400 °C": {"prefactor_THz": 11.0, "log10_of_the_rate_per_second": {"r²SCAN": 3.1, "HSE06": 2.0, "DD-PBE0": 2.1, "HISS": 1.1, "HSE06, relaxed": 2.3}, "range_in_decades": 2.0}}, "notes": ["At the end, relaxing in HSE06 led to another structure, with a move of 0.5 Å, so that has no value.", "In HSE06, DD-PBE0 and HISS there is little or no barrier back, so the end wouldn't last."]}, {"hop": "the vacancy moves", "saddles_on_the_way": 2, "film's_change": {"furthest_move": "O by 2.46 Å", "move_over_0.5_Å": "10 O and 1 In", "bonds_broken": "5 In–O and 2 W–O", "bonds_made": "6 In–O and 2 W–O"}, "saddle": {"its_unstable_mode_moves_most": "O", "moving_O's_metals": "W at 1.75 Å (5 O)", "atoms_within_3.5_Å_of_the_moving_O_xyz": "O 0.00 0.00 0.00; W -1.26 1.19 -0.19; O -2.46 -0.45 0.90; O -0.40 2.64 -0.71; O 2.42 0.81 1.27; O -2.35 0.77 -1.52; In -1.36 -2.32 1.27; O 2.51 -1.55 -0.57; O 0.72 -2.80 1.10; O -2.16 2.13 1.25; O -1.62 -2.80 -0.81; In 1.43 0.88 -3.07", "imaginary_wavenumber_cm⁻¹": 51}, "end": {"metals_about_the_emptied_site": "InW"}, "end_over_the_start_eV": {"r²SCAN": 1.16, "HSE06": 1.2, "DD-PBE0": 1.2, "HISS": 1.28, "HSE06, relaxed": 1.2}, "barrier_eV": {"r²SCAN": 1.56, "HSE06": 1.47, "DD-PBE0": 1.47, "HISS": 1.51, "HSE06, relaxed": 1.49}, "barrier's_range_across_methods": {"eV": 0.09, "percent_of_their_mean": 6}, "zero-point_change_eV": 0.03, "other_saddles_that_slow_it": [{"over_r²SCAN's_highest_eV": {"r²SCAN": -0.1, "HSE06": 0.02, "DD-PBE0": 0.04, "HISS": 0.17}, "imaginary_wavenumber_cm⁻¹": 61, "zero-point_change_eV": -0.03, "prefactor_THz": {"100 °C": 250.0, "250 °C": 240.0, "400 °C": 240.0}}], "rates": {"100 °C": {"prefactor_THz": 5.3, "log10_of_the_rate_per_second": {"r²SCAN": -8.3, "HSE06": -7.1, "DD-PBE0": -7.1, "HISS": -8.3, "HSE06, relaxed": -7.4}, "range_in_decades": 1.2}, "250 °C": {"prefactor_THz": 7.2, "log10_of_the_rate_per_second": {"r²SCAN": -2.1, "HSE06": -1.3, "DD-PBE0": -1.3, "HISS": -2.0, "HSE06, relaxed": -1.5}, "range_in_decades": 0.8}, "400 °C": {"prefactor_THz": 8.3, "log10_of_the_rate_per_second": {"r²SCAN": 1.3, "HSE06": 1.9, "DD-PBE0": 1.9, "HISS": 1.4, "HSE06, relaxed": 1.7}, "range_in_decades": 0.6}}, "notes": ["Its rates count the other saddle given too, while the barrier and the prefactor beside them are those of r²SCAN's highest alone. A height over it is from single points at both saddles, as the search left them, with spin tested only at a narrow gap. Relaxed HSE06 takes HSE06's."]}, {"hop": "the vacancy moves", "saddles_on_the_way": 2, "film's_change": {"furthest_move": "O by 2.67 Å", "move_over_0.5_Å": "8 O and 1 In", "bonds_broken": "6 In–O and 2 W–O", "bonds_made": "8 In–O and 2 W–O"}, "saddle": {"its_unstable_mode_moves_most": "O", "moving_O's_metals": "W at 1.83 Å (5 O), In at 2.13 Å (5 O)", "atoms_within_3.5_Å_of_the_moving_O_xyz": "O 0.00 0.00 0.00; W -0.13 1.13 -1.43; In -1.30 0.39 1.64; O -1.51 2.09 0.18; O -0.53 -1.56 2.11; O 1.08 0.33 -2.46; In -0.36 -2.76 0.25; O -1.66 0.84 -2.33; O 2.93 0.96 -0.06; O 1.71 -2.63 -0.07; O 1.91 0.06 2.54; O 0.42 2.82 -1.45; W 2.48 1.47 1.60; O -0.76 -2.77 -1.88; O 1.32 2.85 1.52", "imaginary_wavenumber_cm⁻¹": 50}, "end": {"metals_about_the_emptied_site": "In3W"}, "end_over_the_start_eV": {"r²SCAN": 1.43, "HSE06": 1.43, "DD-PBE0": 1.43, "HISS": 1.43, "HSE06, relaxed": 1.43}, "barrier_eV": {"r²SCAN": 1.64, "HSE06": 1.68, "DD-PBE0": 1.68, "HISS": 1.79, "HSE06, relaxed": 1.68}, "barrier's_range_across_methods": {"eV": 0.15, "percent_of_their_mean": 9}, "zero-point_change_eV": -0.01, "rates": {"100 °C": {"prefactor_THz": 27.0, "log10_of_the_rate_per_second": {"r²SCAN": -8.7, "HSE06": -9.2, "DD-PBE0": -9.3, "HISS": -10.8, "HSE06, relaxed": -9.3}, "range_in_decades": 2.1}, "250 °C": {"prefactor_THz": 30.0, "log10_of_the_rate_per_second": {"r²SCAN": -2.3, "HSE06": -2.7, "DD-PBE0": -2.7, "HISS": -3.8, "HSE06, relaxed": -2.7}, "range_in_decades": 1.5}, "400 °C": {"prefactor_THz": 31.0, "log10_of_the_rate_per_second": {"r²SCAN": 1.2, "HSE06": 0.9, "DD-PBE0": 0.9, "HISS": 0.1, "HSE06, relaxed": 0.9}, "range_in_decades": 1.1}}}]}, {"charge": "0", "start": {"vacant_O_site_in_the_perfect_film": {"its_metals_(and_how_many_O_each_has)": "W at 1.94 Å (5 O), W at 2.01 Å (6 O), In at 2.29 Å (6 O)", "Bader_charge_e": -1.21, "electron's_potential_energy_over_the_mean_at_O_eV": -0.51}, "trapped_electrons": {"of_the_highest_filled_level": "W with 4 O has 36% (and gains 0.72 e), W with 5 O has 17% (and gains 0.33 e)", "closest_of_those_metals": "W–W at 3.21 Å, against 3.63 in the perfect film"}}, "search": "13 relaxations at neighbouring places, 16 NEBs and 27 saddles, after pooling with another search in this cell", "ionising": "It can give electrons to the conduction band. In r²SCAN the lowest such way found has its top 0.29 eV over the start. That is only an upper bound, and has no rate, since the band lies well over its true edge at this k-point. That way is lower than any hop that was found at this charge, so in r²SCAN it would probably ionise first.", "hops": [{"hop": "the vacancy moves", "saddles_on_the_way": 1, "film's_change": {"furthest_move": "O by 3.06 Å", "move_over_0.5_Å": "2 O and 1 In", "bonds_broken": "4 In–O", "bonds_made": "1 In–O and 1 W–O"}, "saddle": {"its_unstable_mode_moves_most": "O", "moving_O's_metals": "W at 1.83 Å (4 O), In at 2.36 Å (6 O), W at 2.49 Å (6 O)", "atoms_within_3.5_Å_of_the_moving_O_xyz": "O 0.00 0.00 0.00; W 0.83 -1.23 1.07; In -1.73 1.25 1.00; O -1.09 -0.94 2.01; W -1.35 -1.01 -1.84; O -2.48 -0.33 -0.31; O -0.99 0.62 -2.35; O 2.12 -1.72 -0.05; In 1.40 1.30 2.20; O 0.11 -1.91 -2.34; O -1.13 3.02 0.09; O -0.69 1.57 2.87; O 1.04 2.98 -1.39", "imaginary_wavenumber_cm⁻¹": 144}, "end": {"trapped_electrons": {"of_the_highest_filled_level": "W with 4 O has 21% (and gains 0.52 e), In with 4 O has 21% (and gains 0.61 e)", "closest_of_those_metals": "W–In at 2.92 Å, against 3.21 in the perfect film"}, "metals_about_the_emptied_site": "In2W"}, "end_over_the_start_eV": {"r²SCAN": -0.47, "HSE06": -0.4, "DD-PBE0": -0.39, "HISS": -0.27, "HSE06, relaxed": -0.4}, "barrier_eV": {"r²SCAN": 0.88, "HSE06": 0.96, "DD-PBE0": 0.97, "HISS": 1.13, "HSE06, relaxed": 0.95}, "barrier's_range_across_methods": {"eV": 0.25, "percent_of_their_mean": 26}, "zero-point_change_eV": -0.04, "rates": {"100 °C": {"prefactor_THz": 92.0, "log10_of_the_rate_per_second": {"r²SCAN": 2.1, "HSE06": 0.9, "DD-PBE0": 0.9, "HISS": -1.3, "HSE06, relaxed": 1.1}, "range_in_decades": 3.4}, "250 °C": {"prefactor_THz": 82.0, "log10_of_the_rate_per_second": {"r²SCAN": 5.5, "HSE06": 4.6, "DD-PBE0": 4.6, "HISS": 3.1, "HSE06, relaxed": 4.7}, "range_in_decades": 2.4}, "400 °C": {"prefactor_THz": 78.0, "log10_of_the_rate_per_second": {"r²SCAN": 7.3, "HSE06": 6.7, "DD-PBE0": 6.6, "HISS": 5.5, "HSE06, relaxed": 6.7}, "range_in_decades": 1.9}}}], "notes": ["The search went on past any minimum in which its electrons stayed on the same two metals, or in the same lone pair of a Sn, Sb or Ge, and counted that as its own site."]}], "note_on_the_runs": "A run of rough relaxations has up to four, with the time of all and the steps of the longest.", "run_times": ["rough r²SCAN relaxations of a search, in our DFT code, 22 runs (164 atoms): 63 to 2,120 s each on 4 vCPUs (AMD EPYC, Intel Xeon).", "rough r²SCAN bands, with their saddles and descents, in our DFT code, 102 runs (164 atoms): 218 to 9,949 s each on 4 vCPUs (AMD EPYC, AMD EPYC 9755, Intel Xeon).", "r²SCAN saddle search and single point, in our DFT code, 6 runs (164 atoms): 625 to 1,903 s each on 8 vCPUs (Intel Xeon).", "single points in HSE06, DD-PBE0, HISS, with the search for lower states, in our DFT code, 8 runs (164 atoms): 48 to 161 s each on one H100.", "HSE06 saddle search and single point, in our DFT code, 4 runs (164 atoms): 40 to 85 s each on one H100.", "r²SCAN relaxation and single point, in our DFT code, 4 runs (164 atoms): 603 to 900 s each on 8 vCPUs (Intel Xeon).", "HSE06 relaxation and single point, in our DFT code, 4 runs (164 atoms): 25 to 31 s each on one H100.", "the whole cell's rough r²SCAN force constants, by finite differences, in our DFT code, 7 runs (164 atoms): 154 to 240 s each on one H100.", "a rough r²SCAN saddle and its descents, in our DFT code (164 atoms): 768 s on 4 vCPUs (AMD EPYC 9755).", "single points in r²SCAN, HSE06, DD-PBE0, HISS, with the search for lower states, in our DFT code, 2 runs (164 atoms): 48 to 52 s each on one H100."]}